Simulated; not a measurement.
{"material": "C2/m CuAl(001) on F-43m CdS(110)", "family": "metals on semiconductors and insulators", "design": {"substrate": "CdS F-43m", "film": "CuAl", "fit": 1}, "method": "One abrupt interface between two stoichiometric slabs in vacuum, at 0 K, with the film strained to the substrate. Indices are on the axes of each space group's standard setting. Each crystal was relaxed beforehand in r²SCAN+rVV10 in VASP. The learned potential PET-MAD ranked its faces and endings, and with D3 chose the arrangement, and but for magnetic metals and some other magnets set the film's thinning and inner displacements and each slab's far face, which DFT holds as they are. r²SCAN+rVV10 in our DFT code (PAW, 480 eV, dipole correction) relaxed up to 6 Å on each side of the interface, and the same atoms of each slab alone, for up to three pairs of endings. The values are those of the pair with the highest work of separation less the cost of its two cuts, which is the potential's less what the bare slabs gain in DFT. Band edges are those of the unstrained bulk crystals in HSE06, plus any spin–orbit shift from r²SCAN in VASP, lined up by the atoms' potentials in each slab's middle, and followed to the interface along any field there.", "check_against_measurements": {"summary": "The barriers were compared with published measurements on 249 pairs, whatever face was measured and with a pair's two barriers related by its measured gap, and were 0.45 eV off for electrons and 0.53 for holes (root mean square), with the largest misses on wide gaps. Their differences between two substrates under one metal beat predicting none, though for electrons only narrowly without the gaps of over 5 eV, but those between two metals on one substrate didn't: they were 0.44 eV off against 0.38, though 70% of those measured at 0.2 eV or more had the right sign. The works were compared with those of 62 pairs, mostly from liquid drops on ceramics or glass and then raised by 28% (the median by which the solid metals' calculated surface energies exceed their liquids' measured surface tensions), and were 0.76 J/m² too high on average, most of all on nitrides, SiC and diamond, and their differences were worse than predicting none (1.04 against 0.54 J/m²). The dipole is unchecked. Where two metals' barriers were calculated to differ by 0.65 eV or more, the measured difference was typically a third of that, so a ranking of metals is the calculation's, and may not hold in real contacts. The 25 electron barriers that were calculated at 0.6 eV or less, with 1.5 eV or more for holes, were 0.5 eV too low on average. About a fifth of the library was added after this comparison: most of its magnets, ordered alloys and semimetals, every crystal of over 24 atoms, and those with Pr, Nd or a noble gas. Eleven electron barriers with those metals, seven of them Cr's, were then 0.77 eV off, or 0.43 without Cr on BN, which was 2.2 eV too low. Three more were stopped unfinished.", "properties": {"electron barrier": {"bar": "missed, with an error in a change of substrate of 0.63 eV, against a bar of 0.40 and 1.31 for predicting no change", "least_change_taken_as_resolved": "0.65 eV"}, "hole barrier": {"bar": "missed, with an error in a change of substrate of 0.80 eV, against a bar of 0.40 and 1.71 for predicting no change", "least_change_taken_as_resolved": "0.8 eV"}}, "failed": {"a barrier's change between two metals on one substrate": "an error of 0.44 eV, against a bar of 0.40 and 0.38 for predicting no change", "work of separation": "an error in a change of 1.04 J/m², against a bar of 0.45 and 0.54 for predicting no change"}}, "known_limit": "Against measurements of liquid metals on crystals with a gap, this method's works of separation did worse than predicting no change. They are those of ideal, clean faces, and can be many times the measured ones, above all on diamond, SiC and nitrides. Our DFT code often warns that a k-mesh, which is shifted off Γ, lacks the crystal's symmetry. For 107 bulk crystals with that warning, the HSE06 gaps were within 0.1 eV of VASP's. Its effect on the slabs is untested.", "warnings": ["Nothing tests how far the two crystals would react in time, or whether this interface could be grown. Other faces, endings or oxygen contents can give very different values."], "caution": "Some of these results are doubtful; see the notes after them.", "substrate": {"formula": "CdS", "space_group": "F-43m", "lattice_lengths_A": [5.862, 5.862, 5.862], "face": "(110)", "cells_in_the_ending": 1, "outer_planes_before_relaxing": "CdS, CdS at 2.1 Å", "on_the_relaxed_bare_face": "each element's outermost atom lies at a depth of 0.0 Å for S and 0.7 Å for Cd", "hse06_gap_eV": 2.11, "r2scan_rvv10_gap_without_spin_orbit_coupling_eV": 1.5, "spin_orbit_coupling_included": true, "bare_ionisation_energy_eV": 6.69, "bare_electron_affinity_eV": 4.58}, "film": {"formula": "CuAl", "space_group": "C2/m", "lattice_lengths_A": [11.932, 4.062, 6.834], "face": "(001)", "cells_in_the_ending": 1, "outer_planes_before_relaxing": "Cu₂, Al₂ at 1.4 Å, Al at 1.7 Å, Cu₂ at 3.0 Å", "on_the_relaxed_bare_face": "each element's outermost atom lies at a depth of 0.0 Å for Cu and 1.0 Å for Al", "note": "The lattice lengths are the unstrained crystal's, and the bare levels the strained film's.", "bare_work_function_eV": 4.47}, "fit": "2 cells of CuAl(001) on 2 of CdS(110), with [010] along [1-10], in 48.6 Å² and 104 atoms; the film is strained by +2.0% and −1.7% in the plane and +0.3% along its normal", "values": {"electron_barrier_eV": 0.09, "hole_barrier_eV": 2.03, "work_of_separation_J_per_m2": 1.46, "shortest_distance_across_A": 2.28, "interface_dipole_eV": -0.19}, "standard_errors": {"work_of_separation_J_per_m2": 0.03, "electron_barrier_eV": 0.2, "hole_barrier_eV": 0.2, "interface_dipole_eV": 0.25}, "definitions": {"electron_barrier_eV": "The substrate's conduction edge less the Fermi level.", "hole_barrier_eV": "The Fermi level less the substrate's valence edge.", "work_of_separation_J_per_m2": "The energy to part the interface into two relaxed slabs, with the film still strained.", "shortest_distance_across_A": "The shortest distance between an atom of the substrate and one of the film.", "interface_dipole_eV": "How far joining raises the film's levels against the substrate's, from where a common vacuum level puts them.", "standard_errors": "Rough allowances for tied endings, a field in a slab, charge in r²SCAN's bands or a semimetal's gap on the k-mesh. They aren't statistical, and leave out the method's own error."}, "search": ["the learned potential PET-MAD, with D3's dispersion, relaxed 48 placings of 3 pairs of endings, and has a work of separation of 1.59 J/m² for this one", "CdS ends, before relaxing and in one cell of its face, in CdS, CdS at 2.1 Å", "CuAl ends, before relaxing and in one cell of its face, in Cu₂, Al₂ at 1.4 Å, Al at 1.7 Å, Cu₂ at 3.0 Å"], "other_endings": ["in the same DFT with CuAl ending in Cu₂, CuAl₂ at 1.3 Å, Cu₂ at 2.7 Å, which ranks 0.14 J/m² behind: electron barrier 0.10 eV, hole barrier 2.01 eV, dipole +0.11 eV and work of separation 1.40 J/m², with a bare work function of 4.79 eV for CuAl and Cu–S nearest across (its joined cell's furthest atom, of Cd, moved 0.62 Å; less sure, for charge in r²SCAN's own bands)", "in the same DFT with CuAl ending in CuAl₂, Cu₂ at 1.3 Å, Al₂ at 2.7 Å, which ranks 0.40 J/m² behind: electron barrier 0.01 eV, hole barrier 2.10 eV, dipole −0.57 eV and work of separation 1.07 J/m², with a bare work function of 4.03 eV for CuAl and Al–S nearest across (its joined cell's furthest atom, of Cd, moved 0.71 Å; less sure, for charge in r²SCAN's own bands)", "another pair of endings ties with the first, in this ranking or in the potential's alone, so its values could have come first"], "bonding": "shortest distance across 2.28 Å (Cu–S, the film's atom first); contacts within 1.17 times their covalent radii and 0.7 Å of both atoms' shortest: Cu–S 8.2 per nm² at 2.28–2.32 Å, Cu–Cd 8.2 per nm² at 2.64–2.78 Å, Al–Cd 4.1 per nm² at 2.82 Å", "structure": {"cell_A": [[4.145, 0.0, 0.0], [0.0, 11.724, 0.0], [0.0, 0.0, 51.2]], "symbols": "Cd S Cd S Cd S Cd S Cd S Cd S Cd S Cd S Cd S Cd S Cd S Cd S Cd S Cd S Cd S Cd S Cd S Cd S Cd S Cd S Cd S Cd S Al Cu Al Cu Cu Al Al Al Cu Cu Al Cu Al Cu Cu Al Al Al Cu Cu Al Cu Al Cu Cu Al Al Al Cu Cu Al Cu Al Cu Cu Al Al Al Cu Cu Al Cu Al Cu Cu Al Al Al Cu Cu Al Cu Al Cu Cu Al Al Al Cu Cu", "substrate_atoms": 44, "positions_from_the_learned_potential_A": [[0.01, 0.44, 7.36], [2.08, 1.59, 6.71], [2.08, 2.96, 8.8], [0.01, 4.42, 8.97], [0.0, 0.05, 11.04], [2.08, 1.51, 10.95], [2.07, 2.93, 13.05], [0.0, 4.4, 13.05], [0.0, 0.0, 15.12], [2.07, 1.47, 15.12], [2.07, 2.93, 17.19], [0.0, 4.4, 17.19], [0.0, 0.0, 19.27], [2.07, 1.47, 19.27], [2.07, 2.93, 21.34], [0.0, 4.4, 21.34], [0.05, 11.72, 23.4], [2.11, 1.44, 23.39], [1.93, 2.92, 25.4], [4.0, 4.39, 25.48], [0.09, 11.13, 27.82], [1.47, 1.62, 27.54], [0.01, 6.3, 7.36], [2.08, 7.45, 6.71], [2.08, 8.83, 8.8], [0.01, 10.28, 8.97], [0.0, 5.91, 11.04], [2.08, 7.37, 10.95], [2.07, 8.79, 13.05], [0.0, 10.26, 13.05], [0.0, 5.86, 15.12], [2.07, 7.33, 15.12], [2.07, 8.79, 17.19], [0.0, 10.26, 17.19], [0.0, 5.86, 19.27], [2.07, 7.33, 19.27], [2.07, 8.79, 21.34], [0.0, 10.26, 21.34], [4.1, 5.86, 23.4], [2.03, 7.31, 23.39], [2.21, 8.78, 25.4], [0.14, 10.25, 25.48], [4.04, 5.27, 27.82], [2.65, 7.48, 27.54], [1.02, 1.23, 44.49], [3.09, 11.58, 44.49], [3.09, 4.36, 44.35], [3.09, 2.02, 43.34], [1.02, 3.53, 43.32], [3.1, 11.47, 41.99], [1.03, 1.74, 41.75], [3.1, 3.68, 41.51], [1.02, 11.62, 40.27], [3.1, 1.47, 40.26], [1.02, 5.02, 39.0], [3.1, 3.62, 38.97], [1.03, 2.22, 38.95], [1.02, 11.65, 37.7], [3.1, 1.5, 37.64], [3.1, 3.57, 36.37], [3.1, 11.4, 36.16], [1.03, 1.64, 35.95], [1.02, 3.71, 34.68], [3.1, 5.29, 34.62], [3.1, 2.99, 33.37], [1.02, 1.58, 33.37], [3.09, 0.18, 33.34], [1.03, 3.71, 32.05], [3.11, 5.3, 32.07], [0.97, 1.5, 30.83], [3.13, 3.57, 30.46], [3.04, 11.33, 30.4], [3.13, 1.63, 29.11], [1.05, 3.28, 29.13], [3.09, 7.09, 44.49], [1.02, 5.71, 44.49], [1.02, 10.23, 44.35], [1.02, 7.88, 43.34], [3.09, 9.39, 43.32], [1.03, 5.61, 41.99], [3.1, 7.6, 41.75], [1.03, 9.55, 41.51], [3.1, 5.75, 40.27], [1.02, 7.33, 40.26], [3.1, 10.88, 39.0], [1.03, 9.48, 38.97], [3.1, 8.08, 38.95], [3.1, 5.79, 37.7], [1.03, 7.36, 37.64], [1.02, 9.43, 36.37], [1.03, 5.53, 36.16], [3.1, 7.5, 35.95], [3.1, 9.57, 34.68], [1.03, 11.15, 34.62], [1.02, 8.85, 33.37], [3.1, 7.44, 33.37], [1.03, 6.04, 33.34], [3.09, 9.57, 32.06], [1.01, 11.16, 32.07], [3.14, 7.36, 30.82], [0.99, 9.44, 30.46], [1.07, 5.48, 30.4], [0.98, 7.5, 29.11], [3.06, 9.14, 29.12]], "relaxed_positions_A": [[0.01, 0.44, 7.36], [2.08, 1.59, 6.71], [2.08, 2.96, 8.8], [0.01, 4.42, 8.97], [0.0, 0.05, 11.04], [2.08, 1.51, 10.95], [2.07, 2.93, 13.05], [0.0, 4.4, 13.05], [0.0, 0.0, 15.12], [2.07, 1.47, 15.12], [2.07, 2.93, 17.19], [0.0, 4.4, 17.19], [0.0, 0.0, 19.27], [2.07, 1.47, 19.27], [2.07, 2.93, 21.34], [0.0, 4.4, 21.34], [0.05, 11.73, 23.4], [2.12, 1.46, 23.39], [1.95, 2.93, 25.42], [4.01, 4.4, 25.46], [0.01, 11.15, 27.83], [1.46, 1.61, 27.53], [0.01, 6.3, 7.36], [2.08, 7.45, 6.71], [2.08, 8.83, 8.8], [0.01, 10.28, 8.97], [0.0, 5.91, 11.04], [2.08, 7.37, 10.95], [2.07, 8.79, 13.05], [0.0, 10.26, 13.05], [0.0, 5.86, 15.12], [2.07, 7.33, 15.12], [2.07, 8.79, 17.19], [0.0, 10.26, 17.19], [0.0, 5.86, 19.27], [2.07, 7.33, 19.27], [2.07, 8.79, 21.34], [0.0, 10.26, 21.34], [4.09, 5.87, 23.4], [2.02, 7.32, 23.39], [2.19, 8.79, 25.42], [0.13, 10.26, 25.46], [4.12, 5.29, 27.82], [2.67, 7.48, 27.53], [1.02, 1.18, 44.55], [3.09, 11.53, 44.55], [3.09, 4.32, 44.41], [3.09, 1.97, 43.4], [1.02, 3.48, 43.38], [3.1, 11.42, 42.05], [1.03, 1.69, 41.81], [3.1, 3.64, 41.58], [1.02, 11.57, 40.33], [3.1, 1.42, 40.32], [1.02, 4.97, 39.06], [3.1, 3.57, 39.03], [1.02, 2.17, 39.01], [1.02, 11.6, 37.76], [3.1, 1.45, 37.7], [3.09, 3.52, 36.43], [3.1, 11.35, 36.22], [1.03, 1.59, 36.01], [1.02, 3.66, 34.74], [3.1, 5.24, 34.68], [3.09, 2.96, 33.41], [1.01, 1.54, 33.42], [3.09, 0.12, 33.39], [1.03, 3.67, 32.08], [3.11, 5.27, 32.1], [0.94, 1.47, 30.85], [3.11, 3.57, 30.47], [3.05, 11.32, 30.42], [3.07, 1.63, 29.14], [1.04, 3.26, 29.13], [3.09, 7.04, 44.55], [1.02, 5.67, 44.55], [1.02, 10.18, 44.41], [1.02, 7.83, 43.4], [3.09, 9.34, 43.38], [1.02, 5.56, 42.05], [3.1, 7.55, 41.81], [1.03, 9.5, 41.58], [3.09, 5.71, 40.33], [1.02, 7.28, 40.32], [3.1, 10.83, 39.06], [1.02, 9.43, 39.03], [3.1, 8.03, 39.01], [3.1, 5.74, 37.76], [1.02, 7.32, 37.7], [1.02, 9.38, 36.43], [1.02, 5.49, 36.22], [3.1, 7.46, 36.01], [3.1, 9.52, 34.74], [1.02, 11.1, 34.68], [1.03, 8.83, 33.41], [3.11, 7.4, 33.42], [1.03, 5.98, 33.39], [3.09, 9.53, 32.09], [1.0, 11.14, 32.1], [3.18, 7.33, 30.85], [1.01, 9.43, 30.47], [1.07, 5.46, 30.42], [1.05, 7.49, 29.14], [3.08, 9.12, 29.13]], "largest_force_eV_per_A": 0.019}, "notes_on_the_results": {"warnings": ["The Fermi level has reached r²SCAN's own conduction band, whose carriers hold it back, so the barriers are less sure. The edges are read just behind the relaxed atoms."]}, "run_times": ["structure search with the learned potential PET-MAD and D3 (104 atoms): 177 s on 16 vCPUs (AMD EPYC).", "r²SCAN+rVV10 potentials and edges of a bulk crystal in our DFT code (2 atoms): 13 s on 16 vCPUs (Intel Xeon).", "HSE06 band edges of a bulk crystal in our DFT code (2 atoms): 7 s on 16 vCPUs (Intel Xeon).", "r²SCAN+rVV10 relaxation of a slab in our DFT code, 7 runs (44 to 104 atoms): 25 to 407 s each on 16 vCPUs (AMD EPYC, Intel Xeon).", "r²SCAN+rVV10 single point of a slab in our DFT code, 7 runs (44 to 104 atoms): 49 to 390 s each on 16 vCPUs (AMD EPYC, Intel Xeon)."]}